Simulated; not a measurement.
{"material": "I-42m Cu₂HgGeS₄(001) on Fd-3m MgAl₂O₄(100)", "family": "junctions of semiconductors and insulators", "design": {"substrate": "MgAl2O4", "film": "Cu2HgGeS4", "fit": 1}, "method": "One abrupt interface between two stoichiometric slabs in vacuum, at 0 K, with the film strained to the substrate. Indices are on the axes of each space group's standard setting. Each crystal was relaxed beforehand in r²SCAN+rVV10 in VASP. The learned potential PET-MAD ranked its faces and endings, and with D3 chose the arrangement, and but for magnetic metals and some other magnets set the film's thinning and inner displacements and each slab's far face, which DFT holds as they are. r²SCAN+rVV10 in our DFT code (PAW, 480 eV, dipole correction) relaxed up to 6 Å on each side of the interface, and the same atoms of each slab alone, for up to three pairs of endings. The values are those of the pair with the highest work of separation less the cost of its two cuts, which is the potential's less what the bare slabs gain in DFT. That pair's bare substrate is then looked up in a table, made once beforehand, of the slabs that this library's calculations relaxed for the same cut of that face. The lowest in the same cell and on the same k-mesh is taken, unless one on another mesh, or in a smaller cell that tiles this one, is clearly lower. Any with more paired anions is passed over. The table's slab is run as it stands, in this cell and on this k-mesh, and here it's 0.81 J/m² lower than the search's own. So the work of separation, the substrate's bare levels and the dipole are that slab's. The bare film is the search's own, and may not be its lowest. The field that carries the joined cell's band edges to the interface is still fitted with the search's own slab. Band edges are those of the unstrained bulk crystals in HSE06, plus any spin–orbit shift, lined up by the atoms' potentials in each slab's middle, and followed to the interface along any field there. The spin–orbit shifts of Cu₂HgGeS₄ are HSE06's own, on that build. They're how far the whole zone's edges move, against the mean potential, when the coupling is turned on.", "check_against_measurements": {"summary": "The valence offsets were compared with published measurements on 103 pairs, whatever face was measured, and the conduction offsets on 40, many of them derived from measured gaps. They were 0.91 and 0.93 eV off (root mean square). Half of the valence offsets were within 0.38 eV, but 19 missed by over 1 eV, and the worst by 3.9 eV. Sorted afterwards, those with a face that is said to be made neutral by a partly filled plane, or with a warning of a field, did no better than predicting no change, and those with a gap of over 6 eV were about 1.2 eV off. The work and the dipole are unchecked. About a fifth of the library was added after this comparison: most of its magnets, ordered alloys and semimetals, every crystal of over 24 atoms, and those with Pr, Nd or a noble gas.", "properties": {"valence offset": {"bar": "missed, with a mean error in a change of 0.92 eV, against a bar of 0.35 and 1.76 for predicting no change", "least_change_taken_as_resolved": "0.95 eV"}, "conduction offset": {"bar": "missed, with a mean error in a change of 0.70 eV, against a bar of 0.35 and 1.42 for predicting no change", "least_change_taken_as_resolved": "0.95 eV"}}}, "known_limit": "Our DFT code often warns that a k-mesh, which is shifted off Γ, lacks the crystal's symmetry. For 107 bulk crystals with that warning, the HSE06 gaps were within 0.1 eV of VASP's. Its effect on the slabs is untested.", "warnings": ["Nothing tests how far the two crystals would react in time, or whether this interface could be grown. Other faces, endings or oxygen contents can give very different values."], "caution": "Some of these results are doubtful; see the notes after them.", "substrate": {"formula": "MgAl2O4", "space_group": "Fd-3m", "lattice_lengths_A": [8.062, 8.062, 8.062], "face": "(100)", "cells_in_the_ending": 1, "outer_planes_before_relaxing": "AlO₂, Mg at 1.1 Å, Al₂O₄ at 2.1 Å (the cut goes through a plane of Al₂O₄, and leaves it partly filled, with AlO₂)", "on_the_relaxed_bare_face": "each element's outermost atom lies at a depth of 0.0 Å for O, 1.0 Å for Al and 1.2 Å for Mg", "hse06_gap_eV": 7.27, "r2scan_rvv10_gap_without_spin_orbit_coupling_eV": 6.22, "spin_orbit_coupling_included": false, "bare_ionisation_energy_eV": 8.99, "bare_electron_affinity_eV": 1.72}, "film": {"formula": "Cu2HgGeS4", "space_group": "I-42m", "lattice_lengths_A": [5.491, 5.491, 10.44], "face": "(001)", "cells_in_the_ending": 1, "outer_planes_before_relaxing": "Cu, S₂ at 1.2 Å, HgGe at 2.6 Å (the cut goes through a plane of Cu₂, and leaves it partly filled, with Cu)", "on_the_relaxed_bare_face": "each element's outermost atom lies at a depth of 0.0 Å for Cu, 0.1 Å for S, 1.4 Å for Hg and 1.5 Å for Ge", "note": "The lattice lengths are the unstrained crystal's, and the bare levels the strained film's.", "hse06_gap_eV": 1.1, "r2scan_rvv10_gap_without_spin_orbit_coupling_eV": 0.31, "spin_orbit_coupling_included": true, "bare_ionisation_energy_eV": 5.54, "bare_electron_affinity_eV": 4.43}, "fit": "1 cell of Cu₂HgGeS₄(001) on 1 of MgAl₂O₄(100), with [010] along [011], in 32.5 Å² and 103 atoms; the film is strained by +3.8% and +3.8% in the plane and −5.3% along its normal", "values": {"valence_offset_eV": null, "conduction_offset_eV": null, "work_of_separation_J_per_m2": null, "shortest_distance_across_A": null, "interface_dipole_eV": null, "alignment": null}, "standard_errors": {}, "definitions": {"valence_offset_eV": "The film's valence edge less the substrate's.", "conduction_offset_eV": "The film's conduction edge less the substrate's.", "work_of_separation_J_per_m2": "The energy to part the interface into two relaxed slabs, with the film still strained.", "shortest_distance_across_A": "The shortest distance between an atom of the substrate and one of the film.", "interface_dipole_eV": "How far joining raises the film's levels against the substrate's, from where a common vacuum level puts them."}, "search": ["MgAl₂O₄ ends, before relaxing and in one cell of its face, in AlO₂, Mg at 1.1 Å, Al₂O₄ at 2.1 Å (the cut goes through a plane of Al₂O₄, and leaves it partly filled, with AlO₂)", "Cu₂HgGeS₄ ends, before relaxing and in one cell of its face, in Cu, S₂ at 1.2 Å, HgGe at 2.6 Å (the cut goes through a plane of Cu₂, and leaves it partly filled, with Cu)"], "other_endings": [], "bonding": null, "structure": {"cell_A": [[5.7, 0.0, 0.0], [0.0, 5.7, 0.0], [0.0, 0.0, 56.0]], "symbols": "O Al O Mg O O Al Al O O Mg O O Al Al O O Mg O O Al Al O O Mg O O Al Al O O Mg O O Al Al O O Mg O O Al Al O O Mg O O Al Al O O Mg O O Al Al O O Mg O Al O Cu S S Hg Ge S S Cu Cu S S Hg Ge S S Cu Cu S S Hg Ge S S Cu Cu S S Hg Ge S S Cu Cu S S Hg Ge S S Cu", "substrate_atoms": 63, "positions_from_the_learned_potential_A": [[1.28, 3.2, 6.9], [5.66, 3.94, 7.53], [4.09, 4.57, 7.44], [2.75, 3.1, 8.07], [5.61, 1.12, 9.14], [0.09, 4.37, 9.27], [4.18, 5.61, 9.18], [1.35, 0.05, 9.5], [2.71, 4.44, 9.51], [2.79, 1.27, 9.25], [0.01, 2.7, 10.31], [1.56, 0.08, 11.31], [4.09, 0.01, 11.19], [2.87, 1.45, 11.33], [2.83, 4.28, 11.35], [4.12, 2.85, 11.43], [1.57, 2.84, 11.45], [5.64, 5.7, 12.35], [2.85, 4.12, 13.25], [2.85, 1.58, 13.25], [1.43, 2.85, 13.35], [4.28, 2.85, 13.35], [0.0, 1.58, 13.46], [5.7, 4.12, 13.46], [2.85, -0.0, 14.36], [4.43, 2.85, 15.26], [1.27, 2.85, 15.26], [-0.0, 4.28, 15.37], [-0.0, 1.43, 15.37], [1.27, -0.0, 15.48], [4.43, -0.0, 15.48], [2.85, 2.85, 16.38], [5.7, 1.27, 17.28], [5.7, 4.43, 17.28], [4.28, -0.0, 17.39], [1.43, -0.0, 17.39], [2.85, 4.43, 17.49], [2.85, 1.27, 17.49], [5.7, 2.85, 18.39], [1.58, -0.0, 19.29], [4.12, -0.0, 19.29], [2.85, 1.43, 19.4], [2.85, 4.28, 19.4], [4.12, 2.85, 19.51], [1.58, 2.85, 19.51], [5.7, 5.65, 20.4], [2.85, 4.12, 21.31], [2.86, 1.57, 21.31], [1.44, 2.86, 21.42], [4.28, 2.85, 21.4], [0.02, 1.58, 21.44], [0.02, 4.1, 21.57], [2.88, 5.69, 22.44], [4.42, 2.78, 23.34], [1.28, 2.78, 23.33], [5.62, 4.24, 23.53], [5.69, 1.37, 23.25], [1.32, 0.08, 23.65], [4.51, 0.02, 23.43], [2.87, 2.51, 24.46], [0.16, 4.28, 25.32], [1.35, 5.54, 25.47], [2.56, 1.14, 25.86], [4.07, 2.72, 49.1], [2.39, 1.41, 49.02], [0.04, 4.04, 49.03], [4.08, 5.58, 47.76], [1.22, 2.73, 47.61], [5.63, 1.44, 46.27], [2.51, 4.03, 46.28], [1.22, 5.58, 45.17], [4.07, 2.73, 45.18], [5.35, 4.3, 44.06], [2.8, 1.16, 44.06], [1.22, 2.73, 42.71], [4.07, 5.58, 42.71], [2.79, 4.31, 41.35], [5.35, 1.16, 41.35], [4.07, 2.73, 40.24], [1.22, 5.58, 40.24], [2.5, 1.45, 39.12], [5.65, 4.01, 39.12], [4.07, 5.58, 37.77], [1.22, 2.73, 37.77], [5.64, 1.46, 36.41], [2.5, 4.01, 36.41], [1.22, 5.58, 35.29], [4.07, 2.73, 35.3], [5.35, 4.3, 34.18], [2.8, 1.16, 34.18], [1.22, 2.73, 32.82], [4.07, 5.58, 32.82], [2.79, 4.31, 31.46], [5.35, 1.16, 31.47], [4.15, 2.82, 30.34], [1.18, 5.51, 30.26], [2.51, 1.45, 29.22], [0.1, 3.81, 29.12], [4.38, 0.03, 28.58], [1.79, 2.14, 27.21], [5.51, 1.37, 26.56], [2.82, 4.0, 26.52], [5.02, 3.64, 26.98]], "relaxed_positions_A": [[1.28, 3.2, 6.9], [5.66, 3.94, 7.53], [4.09, 4.57, 7.44], [2.75, 3.1, 8.07], [5.61, 1.12, 9.14], [0.09, 4.37, 9.27], [4.18, 5.61, 9.18], [1.35, 0.05, 9.5], [2.71, 4.44, 9.51], [2.79, 1.27, 9.25], [0.01, 2.7, 10.31], [1.56, 0.08, 11.31], [4.09, 0.01, 11.19], [2.87, 1.45, 11.33], [2.83, 4.28, 11.35], [4.12, 2.85, 11.43], [1.57, 2.84, 11.45], [5.64, 5.7, 12.35], [2.85, 4.12, 13.25], [2.85, 1.58, 13.25], [1.43, 2.85, 13.35], [4.28, 2.85, 13.35], [0.0, 1.58, 13.46], [5.7, 4.12, 13.46], [2.85, 0.0, 14.36], [4.43, 2.85, 15.26], [1.27, 2.85, 15.26], [0.0, 4.28, 15.37], [0.0, 1.43, 15.37], [1.27, 0.0, 15.48], [4.43, 0.0, 15.48], [2.85, 2.85, 16.38], [5.7, 1.27, 17.28], [5.7, 4.43, 17.28], [4.28, 0.0, 17.39], [1.43, 0.0, 17.39], [2.85, 4.43, 17.49], [2.85, 1.27, 17.49], [5.7, 2.85, 18.39], [1.58, 0.0, 19.29], [4.12, 0.0, 19.29], [2.85, 1.43, 19.4], [2.85, 4.28, 19.4], [4.12, 2.85, 19.51], [1.58, 2.85, 19.51], [5.7, 5.65, 20.41], [2.86, 4.12, 21.32], [2.86, 1.57, 21.31], [1.44, 2.85, 21.43], [4.28, 2.85, 21.41], [0.02, 1.57, 21.46], [0.02, 4.09, 21.57], [2.89, 5.68, 22.47], [4.43, 2.77, 23.35], [1.29, 2.77, 23.33], [5.65, 4.23, 23.54], [5.69, 1.35, 23.28], [1.32, 0.06, 23.67], [4.53, -0.0, 23.45], [2.88, 2.57, 24.49], [0.23, 4.23, 25.34], [1.36, 5.55, 25.5], [2.43, 1.25, 25.88], [3.91, 2.83, 49.19], [2.23, 1.52, 49.11], [-0.12, 4.15, 49.11], [3.92, 5.7, 47.85], [1.06, 2.84, 47.7], [5.48, 1.55, 46.36], [2.35, 4.14, 46.36], [1.06, 5.69, 45.26], [3.91, 2.84, 45.27], [5.19, 4.41, 44.15], [2.64, 1.27, 44.15], [1.06, 2.84, 42.79], [3.91, 5.69, 42.79], [2.63, 4.42, 41.43], [5.2, 1.27, 41.44], [3.91, 2.84, 40.32], [1.06, 5.69, 40.32], [2.34, 1.56, 39.21], [5.49, 4.12, 39.21], [3.91, 5.69, 37.85], [1.06, 2.84, 37.85], [5.48, 1.57, 36.49], [2.34, 4.12, 36.49], [1.06, 5.69, 35.38], [3.91, 2.84, 35.38], [5.19, 4.41, 34.27], [2.64, 1.27, 34.27], [1.06, 2.84, 32.91], [3.91, 5.69, 32.91], [2.63, 4.42, 31.55], [5.2, 1.27, 31.55], [3.98, 2.88, 30.42], [1.08, 5.65, 30.34], [2.28, 1.64, 29.26], [-0.13, 4.01, 29.21], [4.11, 0.15, 28.72], [1.63, 2.27, 27.17], [5.37, 1.23, 26.55], [2.92, 4.06, 26.57], [5.24, 3.51, 27.02]], "largest_force_eV_per_A": 0.02}, "notes_on_the_results": {"warnings": ["MgAl₂O₄'s bare levels, and so the dipole, are those of its partly filled plane, and may be far from a real surface's. So may the line-up, where the crystals hardly bond.", "Cu₂HgGeS₄'s bare levels, and so the dipole, are those of its partly filled plane, and may be far from a real surface's. So may the line-up, where the crystals hardly bond.", "The joined cell has rearranged, moving an atom of Cu in Cu₂HgGeS₄ by 2.1 Å, and another search could end elsewhere.", "Alone, the slab of MgAl₂O₄ has rearranged, moving an atom of O by 2.8 Å. Its bare levels are that slab's, and the work is measured against it.", "The method joins the film to the table's slab again only where under 0.5 J/m² of work is left, so this joined cell is the search's own, and may not be the lowest. A lower one would have a higher work, and could have another line-up and dipole.", "The comparison with measurements had each search's own bare slabs and joined cell, so it doesn't test a work that is found this way.", "The comparison with measurements had no search of the whole zone, and took every spin–orbit shift from r²SCAN, so it doesn't test how the edges of Cu₂HgGeS₄ are found here."], "why_null": "Values of valence_offset_eV, conduction_offset_eV, work_of_separation_J_per_m2, shortest_distance_across_A, interface_dipole_eV, alignment and bonding that aren't known to be sound are left out."}, "run_times": ["structure search with the learned potential PET-MAD and D3 (103 atoms): 176 s on 16 vCPUs (AMD EPYC).", "r²SCAN+rVV10 potentials and edges of a bulk crystal in our DFT code, 2 runs (8 to 14 atoms): 4 to 6 s each on 16 vCPUs (AMD EPYC).", "HSE06 band edges of a bulk crystal in our DFT code, 2 runs (8 to 14 atoms): 11 to 14 s each on 16 vCPUs (AMD EPYC, Intel Xeon).", "r²SCAN+rVV10 relaxation of a slab in our DFT code, 3 runs (40 to 103 atoms): 59 to 456 s each on 16 vCPUs (Intel Xeon).", "r²SCAN+rVV10 single point of a slab in our DFT code, 3 runs (40 to 103 atoms): 34 to 104 s each on 16 vCPUs (Intel Xeon).", "r²SCAN+rVV10 single point of the table's slab in our DFT code (63 atoms): 21 s on 16 vCPUs (AMD EPYC).", "HSE06 band edges of MgAl₂O₄, at listed points and over the zone, in our DFT code (14 atoms): 17 s on 16 vCPUs (AMD EPYC).", "HSE06 band edges of Cu₂HgGeS₄, at listed points and over the zone, in our DFT code (8 atoms): 17 s on 16 vCPUs (AMD EPYC).", "HSE06 band edges of Cu₂HgGeS₄ over the zone, without and with spin–orbit coupling, each started from r²SCAN, in our DFT code (8 atoms): 95 s on 16 vCPUs (Intel Xeon)."]}